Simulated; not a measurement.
{"series": "added HF (14/3 for each (1×1) cell), on bare (-111) faces of the class: oxide", "what_changes": "the material, and with it the slab's cell and thickness", "about": "These values are gathered from the members' own records, and the series may have further members that aren't given here. A pair of members is compared in the methods that have both. The methods disagree on it if two put it in opposite orders, each by more than any stated margin, and it's otherwise too close to tell if one is within that margin. Signs are counted likewise. A percentage is null where the mean size is within the margin. Agreement between methods doesn't show that they're right.", "quantities": [{"quantity": "the mean energy of HF(g) → HF(surface, split or whole), in eV", "methods_and_checks": ["r²SCAN+rVV10, on the lowest structures that a search on learned potentials and DFT's relaxations found. A mean or a change counts from the starting surface. RPBE, rev-vdW-DF2 and HSE06 are single points on the r²SCAN+rVV10 structures and lattice, and of those only rev-vdW-DF2 has dispersion. The cell keeps the untreated lattice, so a modified layer can be strained. Energies have no zero-point, thermal or spin–orbit terms, and none is a barrier. These values haven't been checked against measurements."], "members": [{"member": "bare monoclinic HfO₂(-111), at 10.7 per nm²", "note": "Back bonds broken in the cell: 14. Added atoms that lie beneath a neighbour, other than H on N, O or a halogen: 1. Atoms other than H, N, O, S and halogens that lie over 1.2 Å from the starting places that they best match: 1 Hf (up to 3.2 Å; 1 lifted by over 1.5 Å, and at most 2.4). Still whole: 0 of the 14 HF. New bonds among the surface's own atoms: 1 Hf–O. Formed, and still on the surface: 5 H₂O (4 bonded to an atom of the surface).", "r²SCAN+rVV10": -1.56, "RPBE": -0.95, "rev-vdW-DF2": -1.35, "HSE06": -1.29}, {"member": "bare monoclinic ZrO₂(-111), at 10.5 per nm²", "note": "Back bonds broken in the cell: 14. Added atoms that lie beneath a neighbour, other than H on N, O or a halogen: 1. Atoms other than H, N, O, S and halogens that lie over 1.2 Å from the starting places that they best match: 1 Zr (up to 3.2 Å; 1 lifted by over 1.5 Å, and at most 2.4). Still whole: 0 of the 14 HF. New bonds among the surface's own atoms: 1 Zr–O. Formed, and still on the surface: 5 H₂O (4 bonded to an atom of the surface).", "r²SCAN+rVV10": -1.54, "RPBE": -0.95, "rev-vdW-DF2": -1.34, "HSE06": -1.28}], "agreement": {"margin": 0.03, "all methods": {"on_each_member's_sign": {"agree": 2, "disagree": 0}, "on_each_pair's_order": {"agree": 0, "disagree": 0, "too_close_to_tell": 1}}, "RPBE against r²SCAN+rVV10": {"on_each_member's_sign": {"agree": 2, "disagree": 0}, "on_each_pair's_order": {"agree": 0, "disagree": 0, "too_close_to_tell": 1}, "mean_difference": 0.6, "mean_absolute_difference_as_percent_of_the_mean_size": 38.7, "mean_absolute_difference_in_changes_between_members_as_percent_of_their_mean_size": null}, "rev-vdW-DF2 against r²SCAN+rVV10": {"on_each_member's_sign": {"agree": 2, "disagree": 0}, "on_each_pair's_order": {"agree": 0, "disagree": 0, "too_close_to_tell": 1}, "mean_difference": 0.205, "mean_absolute_difference_as_percent_of_the_mean_size": 13.2, "mean_absolute_difference_in_changes_between_members_as_percent_of_their_mean_size": null}, "HSE06 against r²SCAN+rVV10": {"on_each_member's_sign": {"agree": 2, "disagree": 0}, "on_each_pair's_order": {"agree": 0, "disagree": 0, "too_close_to_tell": 1}, "mean_difference": 0.265, "mean_absolute_difference_as_percent_of_the_mean_size": 17.1, "mean_absolute_difference_in_changes_between_members_as_percent_of_their_mean_size": null}}}, {"quantity": "the rise of the vacuum level over the slab's inside, in eV", "methods_and_checks": ["r²SCAN+rVV10, on the lowest structures that a search on learned potentials and DFT's relaxations found. A mean or a change counts from the starting surface. RPBE, rev-vdW-DF2 and HSE06 are single points on the r²SCAN+rVV10 structures and lattice, and of those only rev-vdW-DF2 has dispersion. The cell keeps the untreated lattice, so a modified layer can be strained. Energies have no zero-point, thermal or spin–orbit terms, and none is a barrier. These values haven't been checked against measurements. A rebuilt layer's shift of levels depends on the structure that its search ended in, which all the methods share. In 76 such layers a second search moved it by a mean 22% (0.24 eV) in r²SCAN+rVV10, and by up to 2 eV, with a change of sign. It moved 78 plain overlayers' shifts by a mean 4%, and seven of those by 0.05 to 0.5 eV."], "members": [{"member": "bare monoclinic HfO₂(-111), at 10.7 per nm²", "r²SCAN+rVV10": 0.02, "RPBE": 0.05, "rev-vdW-DF2": -0.05, "HSE06": 0.12}, {"member": "bare monoclinic ZrO₂(-111), at 10.5 per nm²", "r²SCAN+rVV10": 0.18, "RPBE": 0.21, "rev-vdW-DF2": 0.11, "HSE06": 0.27}], "agreement": {"margin": 0.03, "all methods": {"on_each_member's_sign": {"agree": 1, "disagree": 1}, "on_each_pair's_order": {"agree": 1, "disagree": 0}}, "RPBE against r²SCAN+rVV10": {"on_each_member's_sign": {"agree": 1, "disagree": 0, "too_close_to_tell": 1}, "on_each_pair's_order": {"agree": 1, "disagree": 0}, "mean_difference": 0.03, "mean_absolute_difference_as_percent_of_the_mean_size": 30.0, "mean_absolute_difference_in_changes_between_members_as_percent_of_their_mean_size": 0.0}, "rev-vdW-DF2 against r²SCAN+rVV10": {"on_each_member's_sign": {"agree": 1, "disagree": 0, "too_close_to_tell": 1}, "on_each_pair's_order": {"agree": 1, "disagree": 0}, "mean_difference": -0.07, "mean_absolute_difference_as_percent_of_the_mean_size": 70.0, "mean_absolute_difference_in_changes_between_members_as_percent_of_their_mean_size": 0.0}, "HSE06 against r²SCAN+rVV10": {"on_each_member's_sign": {"agree": 1, "disagree": 0, "too_close_to_tell": 1}, "on_each_pair's_order": {"agree": 1, "disagree": 0}, "mean_difference": 0.095, "mean_absolute_difference_as_percent_of_the_mean_size": 95.0, "mean_absolute_difference_in_changes_between_members_as_percent_of_their_mean_size": 6.2}}}]}